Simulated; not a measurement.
{"formula": "La5NiSn2", "space_group": "Pbam", "property": "Bader charges", "method": {"name": "r²SCAN, with Bader's analysis of the density", "program": "our DFT code", "known_error": "In our tests on over 100 crystals, our DFT code's and VASP's mean charges of an element differed by 0.01 e in the median, and by about 0.3 e at most, in perchlorates, where our DFT code's match a calculation with all the electrons."}, "notes": ["Sites are numbered by element in the order of the structure's list, and are given only where an element's atoms differ by 0.05 e or more.", "A Bader charge is not an oxidation state: in a salt it's usually smaller, and in an alloy it also counts how the atoms share the space.", "Our own script averages the atoms' charges, and gives any maximum of the density on a bond between two like atoms of a non-metal or metalloid to those atoms.", "Electrons between the atoms, as in an electride, count as an atom's unless the density has a maximum there.", "The values leave out spin–orbit coupling."], "caution": "The crystal's structure or ground state is in some doubt; see the notes after the results.", "values": {"mean_charges_e": {"La": 1.13, "Ni": -1.8, "Sn": -1.91}, "charges_of_unlike_sites_e": {"La1": 1.01, "La2": 1.31, "La3": 1.0}, "mean_basin_volumes_Å3": {"La": 27.7, "Ni": 30.4, "Sn": 42.9}}, "structure": {"cell": {"a": 8.282, "b": 13.009, "c": 4.723}, "sites": [["La", "2a", 0, 0, 0], ["La", "4g", 0.1464, 0.2921, 0], ["La", "4h", 0.1732, 0.5609, 0.5], ["Ni", "2c", 0, 0.5, 0], ["Sn", "4h", 0.0704, 0.8302, 0.5]], "relaxed_in": "r²SCAN", "starting_structure": "a guess, made by putting other elements into another crystal's structure, and relaxing or resizing it with learned potentials"}, "ground_state": {"method": "r²SCAN", "program": "our DFT code", "energy_above_hull_meV_per_atom": 0, "magnetic_order": "none", "kind_of_order_is_decided_in_this_method": false}, "notes_on_the_results": {"notes": ["The remaining notes are on the crystal's structure and ground state.", "The magnetic order is undecided, since the lowest states are too close to rank with confidence."]}, "run_times": {"this_property": ["Our DFT code, r²SCAN single point with Bader charges (16 atoms, 180 k-points): 48 s on 16 vCPUs (Intel Xeon)."]}}